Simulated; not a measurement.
{"formula": "Rb3BiSb2O6", "space_group": "P-3m1", "property": "Bader charges", "method": {"name": "r²SCAN, with Bader's analysis of the density", "program": "our DFT code", "known_error": "In our tests on over 100 crystals, our DFT code's and VASP's mean charges of an element differed by 0.01 e in the median, and by about 0.3 e at most, in perchlorates, where our DFT code's match a calculation with all the electrons."}, "notes": ["A Bader charge is not an oxidation state: in a salt it's usually smaller, and in an alloy it also counts how the atoms share the space.", "Our own script averages the atoms' charges, and gives any maximum of the density on a bond between two like atoms of a non-metal or metalloid to those atoms.", "The values leave out spin–orbit coupling.", "The remaining notes are on the crystal's structure and ground state.", "The gap in r²SCAN is typically 20 to 30% too narrow, by our tests.", "With spin–orbit coupling a gap in r²SCAN is usually too narrow, so it needn't be nearer the real one than the gap without."], "values": {"mean_charges_e": {"Rb": 0.84, "Bi": 2.06, "Sb": 1.71, "O": -1.33}, "mean_basin_volumes_Å3": {"Rb": 25.5, "Bi": 17.3, "Sb": 27.8, "O": 16.8}}, "structure": {"cell": {"a": 6.208, "c": 7.503}, "sites": [["Rb", "1a", 0, 0, 0], ["Rb", "2d", "1/3", "2/3", 0.3478], ["Bi", "1b", 0, 0, 0.5], ["Sb", "2d", "1/3", "2/3", 0.8116], ["O", "6i", 0.1743, 0.8257, 0.6896]], "relaxed_in": "r²SCAN", "starting_structure": "a guess, made by putting other elements into another crystal's structure, and relaxing or resizing it with learned potentials"}, "ground_state": {"method": "r²SCAN", "program": "our DFT code", "energy_above_hull_meV_per_atom": 0, "magnetic_order": "none"}, "run_times": {"this_property": ["Our DFT code, r²SCAN single point with Bader charges (12 atoms, 144 k-points): 20 s on 4 vCPUs (Intel Xeon)."]}}